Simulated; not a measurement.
{"material": "P-3m1 Ge₂Sb₂Te₅(0001) on R-3c TeO₃(01-12)", "family": "junctions of semiconductors and insulators", "design": {"substrate": "TeO3", "film": "Ge2Sb2Te5", "fit": 1}, "method": "One abrupt interface between two stoichiometric slabs in vacuum, at 0 K, with the film strained to the substrate. Indices are on the axes of each space group's standard setting. Each crystal was relaxed beforehand in r²SCAN+rVV10 in VASP. The learned potential PET-MAD ranked its faces and endings, and with D3 chose the arrangement, and but for magnetic metals and some other magnets set the film's thinning and inner displacements and each slab's far face, which DFT holds as they are. r²SCAN+rVV10 in our DFT code (PAW, 480 eV, dipole correction) relaxed up to 6 Å on each side of the interface, and the same atoms of each slab alone, for up to three pairs of endings. The values are those of the pair with the highest work of separation less the cost of its two cuts, which is the potential's less what the bare slabs gain in DFT. Band edges are those of the unstrained bulk crystals in HSE06, plus any spin–orbit shift from r²SCAN in VASP, lined up by the atoms' potentials in each slab's middle, and followed to the interface along any field there.", "check_against_measurements": {"summary": "The valence offsets were compared with published measurements on 103 pairs, whatever face was measured, and the conduction offsets on 40, many of them derived from measured gaps. They were 0.91 and 0.93 eV off (root mean square). Half of the valence offsets were within 0.38 eV, but 19 missed by over 1 eV, and the worst by 3.9 eV. Sorted afterwards, those with a face that is said to be made neutral by a partly filled plane, or with a warning of a field, did no better than predicting no change, and those with a gap of over 6 eV were about 1.2 eV off. The work and the dipole are unchecked. About a fifth of the library was added after this comparison: most of its magnets, ordered alloys and semimetals, every crystal of over 24 atoms, and those with Pr, Nd or a noble gas.", "properties": {"valence offset": {"bar": "missed, with a mean error in a change of 0.92 eV, against a bar of 0.35 and 1.76 for predicting no change", "least_change_taken_as_resolved": "0.95 eV"}, "conduction offset": {"bar": "missed, with a mean error in a change of 0.70 eV, against a bar of 0.35 and 1.42 for predicting no change", "least_change_taken_as_resolved": "0.95 eV"}}}, "known_limit": "Our DFT code often warns that a k-mesh, which is shifted off Γ, lacks the crystal's symmetry. For 107 bulk crystals with that warning, the HSE06 gaps were within 0.1 eV of VASP's. Its effect on the slabs is untested.", "warnings": ["Spin–orbit coupling may close or invert Ge₂Sb₂Te₅'s gap, which these edges don't allow for, so they may be out by a few tenths of an eV.", "Ge₂Sb₂Te₅ is a small ordered cell, which stands for a crystal whose mixed atoms are usually disordered. Its gap and band edges may differ from a random one's by a few tenths of an eV.", "Nothing tests how far the two crystals would react in time, or whether this interface could be grown. Other faces, endings or oxygen contents can give very different values."], "caution": "Some of these results are doubtful; see the notes after them.", "substrate": {"formula": "TeO3", "space_group": "R-3c", "lattice_lengths_A": [4.883, 4.883, 13.041], "face": "(01-12)", "cells_in_the_ending": 1, "outer_planes_before_relaxing": "O, O₂ at 1.3 Å, Te₂ at 1.8 Å, O₂ at 2.3 Å (the cut goes through a plane of O₂, and leaves it partly filled, with O)", "on_the_relaxed_bare_face": "each element's outermost atom lies at a depth of 0.0 Å for O and 1.7 Å for Te", "hse06_gap_eV": 3.15, "r2scan_rvv10_gap_without_spin_orbit_coupling_eV": 2.13, "spin_orbit_coupling_included": true, "bare_ionisation_energy_eV": 11.16, "bare_electron_affinity_eV": 8.01}, "film": {"formula": "Ge2Sb2Te5", "space_group": "P-3m1", "lattice_lengths_A": [4.243, 4.243, 17.33], "face": "(0001)", "cells_in_the_ending": 1, "outer_planes_before_relaxing": "Te, Sb at 1.7 Å", "on_the_relaxed_bare_face": "each element's outermost atom lies at a depth of 0.0 Å for Te, 1.7 Å for Sb and 5.4 Å for Ge", "note": "The lattice lengths are the unstrained crystal's, and the bare levels the strained film's.", "hse06_gap_eV": 0.33, "r2scan_rvv10_gap_without_spin_orbit_coupling_eV": 0.37, "spin_orbit_coupling_included": true, "bare_ionisation_energy_eV": 4.6, "bare_electron_affinity_eV": 4.27}, "fit": "5 cells of Ge₂Sb₂Te₅(0001) on 3 of TeO₃(01-12), with [1-100] along [20-2-1], in 75.9 Å² and 234 atoms; the film is strained by +2.2% and −4.8% in the plane and +1.6% along its normal", "values": {"valence_offset_eV": 2.42, "conduction_offset_eV": -0.39, "work_of_separation_J_per_m2": 1.12, "shortest_distance_across_A": 1.96, "interface_dipole_eV": -4.13, "alignment": "straddling (type I), with the lower conduction edge in Ge₂Sb₂Te₅ and the higher valence edge in Ge₂Sb₂Te₅"}, "standard_errors": {}, "definitions": {"valence_offset_eV": "The film's valence edge less the substrate's.", "conduction_offset_eV": "The film's conduction edge less the substrate's.", "work_of_separation_J_per_m2": "The energy to part the interface into two relaxed slabs, with the film still strained.", "shortest_distance_across_A": "The shortest distance between an atom of the substrate and one of the film.", "interface_dipole_eV": "How far joining raises the film's levels against the substrate's, from where a common vacuum level puts them."}, "search": ["the learned potential PET-MAD, with D3's dispersion, relaxed 32 placings, and has a work of separation of 1.14 J/m² for this one", "TeO₃ ends, before relaxing and in one cell of its face, in O, O₂ at 1.3 Å, Te₂ at 1.8 Å, O₂ at 2.3 Å (the cut goes through a plane of O₂, and leaves it partly filled, with O)", "Ge₂Sb₂Te₅ ends, before relaxing and in one cell of its face, in Te, Sb at 1.7 Å"], "other_endings": [], "bonding": "shortest distance across 1.96 Å (Te–O, the film's atom first); contacts within 1.17 times their covalent radii and 0.7 Å of both atoms' shortest: Te–O 4.0 per nm² at 1.96–2.20 Å", "structure": {"cell_A": [[4.883, 5.181, 0.0], [-9.766, 5.181, 0.0], [0.0, 0.0, 69.12]], "symbols": "O O O Te Te O O O O O O Te Te O O O O O O Te Te O O O O O O Te Te O O O O O O Te Te O O O O O O Te Te O O O O O O Te Te O O O O O O Te Te O O O O O O Te Te O O O O O O Te Te O O O O O O Te Te O O O O O O Te Te O O O O O O Te Te O O O O O O Te Te O O O O O O Te Te O O O O O O Te Te O O O O O O Te Te O O O O O O Te Te O O O Te Sb Te Ge Te Ge Te Sb Te Te Sb Te Ge Te Ge Te Sb Te Te Sb Te Ge Te Ge Te Sb Te Te Sb Te Ge Te Ge Te Sb Te Te Sb Te Ge Te Ge Te Sb Te Te Sb Te Ge Te Ge Te Sb Te Te Sb Te Ge Te Ge Te Sb Te Te Sb Te Ge Te Ge Te Sb Te Te Sb Te Ge Te Ge Te Sb Te Te Sb Te Ge Te Ge Te Sb Te", "substrate_atoms": 144, "positions_from_the_learned_potential_A": [[-3.07, 9.31, 7.17], [-5.63, 5.04, 8.44], [-1.41, 7.6, 8.34], [-7.31, 4.05, 8.84], [-4.9, 6.63, 9.19], [-3.97, 8.24, 9.57], [-3.23, 5.75, 9.47], [-0.8, 6.47, 10.87], [-6.63, 3.9, 10.71], [-3.31, 7.28, 12.05], [-4.03, 9.89, 12.03], [-4.88, 6.33, 12.62], [-2.44, 8.93, 12.54], [-1.56, 5.37, 13.1], [-0.88, 7.96, 13.1], [-3.13, 8.79, 14.37], [-4.2, 6.19, 14.37], [-5.76, 4.43, 15.65], [-1.56, 7.02, 15.65], [-2.44, 8.64, 16.15], [-4.88, 6.05, 16.15], [-4.01, 7.67, 16.65], [-8.2, 5.08, 16.65], [-0.69, 5.9, 17.92], [-1.76, 8.5, 17.92], [-3.32, 6.73, 19.2], [-4.01, 9.32, 19.2], [-4.88, 5.76, 19.69], [-2.44, 8.35, 19.69], [-6.45, 4.79, 20.19], [-0.88, 7.38, 20.19], [-3.13, 8.21, 21.47], [-4.2, 5.62, 21.47], [-5.76, 3.85, 22.74], [-1.56, 6.44, 22.74], [-2.44, 8.07, 23.23], [-4.88, 5.48, 23.26], [-4.0, 7.11, 23.81], [-8.18, 4.51, 23.79], [-0.78, 5.38, 25.02], [-1.63, 7.97, 25.01], [-3.17, 6.07, 26.3], [-4.0, 8.59, 26.32], [-4.81, 5.18, 26.81], [-2.33, 7.75, 26.72], [-6.39, 4.15, 27.49], [-0.78, 6.79, 27.41], [-9.01, 4.79, 28.66], [1.81, 4.13, 7.17], [4.14, 5.04, 8.44], [-6.3, 7.6, 8.34], [2.45, 4.05, 8.84], [-0.01, 1.45, 9.19], [0.91, 3.06, 9.57], [-8.12, 5.75, 9.47], [-5.68, 6.47, 10.87], [3.14, 3.9, 10.71], [1.57, 2.1, 12.05], [0.86, 4.71, 12.03], [0.0, 1.15, 12.62], [2.44, 3.75, 12.54], [-6.45, 5.37, 13.1], [-5.76, 7.96, 13.1], [1.76, 3.6, 14.37], [0.69, 1.01, 14.37], [4.01, 4.43, 15.65], [-6.45, 7.02, 15.65], [2.44, 3.46, 16.15], [-0.0, 0.87, 16.15], [0.88, 2.49, 16.65], [1.56, 5.08, 16.65], [-5.57, 5.9, 17.92], [-6.64, 8.5, 17.92], [-8.2, 6.73, 19.2], [0.88, 4.14, 19.2], [0.0, 0.58, 19.69], [2.44, 3.17, 19.69], [3.32, 4.79, 20.19], [-5.76, 7.38, 20.19], [1.76, 3.02, 21.47], [-9.08, 5.62, 21.47], [-5.76, 9.03, 22.74], [-6.45, 6.44, 22.74], [2.44, 2.88, 23.28], [0.01, 0.29, 23.24], [0.86, 1.92, 23.79], [1.58, 4.53, 23.78], [-5.58, 5.38, 25.06], [-6.64, 7.9, 25.11], [-8.09, 5.94, 26.22], [0.77, 3.49, 26.15], [-4.81, 10.3, 26.75], [2.36, 2.54, 26.88], [3.4, 4.21, 27.39], [-5.64, 6.75, 27.44], [0.83, 5.04, 28.58], [-3.07, 4.13, 7.17], [-0.75, 5.04, 8.44], [-1.41, 2.42, 8.34], [-2.43, 4.05, 8.84], [-0.01, 6.63, 9.19], [-3.97, 3.06, 9.57], [1.65, 5.75, 9.47], [-0.8, 1.29, 10.87], [-1.75, 3.9, 10.71], [-3.31, 2.1, 12.05], [-4.03, 4.71, 12.03], [0.0, 6.33, 12.62], [-2.44, 3.75, 12.54], [3.32, 5.37, 13.1], [-0.88, 2.78, 13.1], [-3.13, 3.6, 14.37], [0.69, 6.19, 14.37], [-0.88, 4.43, 15.65], [-1.56, 1.84, 15.65], [-2.44, 3.46, 16.15], [0.0, 6.05, 16.15], [-4.01, 2.49, 16.65], [-3.32, 5.08, 16.65], [-0.69, 0.72, 17.92], [-1.76, 3.31, 17.92], [1.56, 6.73, 19.2], [-4.01, 4.14, 19.2], [0.0, 5.76, 19.69], [-2.44, 3.17, 19.69], [-1.56, 4.79, 20.19], [-0.88, 2.2, 20.19], [-3.13, 3.02, 21.47], [0.69, 5.62, 21.47], [-0.88, 3.85, 22.74], [-1.56, 1.26, 22.74], [-2.44, 2.88, 23.27], [0.0, 5.48, 23.25], [0.86, 7.12, 23.78], [-3.3, 4.52, 23.8], [4.16, 5.3, 25.02], [-1.73, 2.74, 25.09], [1.6, 6.04, 26.2], [-4.05, 3.55, 26.29], [0.04, 5.13, 26.73], [-2.42, 2.53, 26.87], [-1.47, 4.22, 27.49], [-0.7, 1.55, 27.45], [-4.1, 5.02, 28.69], [-1.57, 2.33, 61.95], [-2.21, 4.71, 60.23], [-3.81, 2.89, 58.19], [-1.52, 2.15, 56.52], [-2.17, 4.54, 54.78], [-3.8, 2.83, 53.03], [-1.51, 2.1, 51.35], [-2.16, 4.5, 49.29], [-3.78, 2.74, 47.57], [-1.54, 2.21, 44.38], [-2.18, 4.61, 42.66], [-3.8, 2.84, 40.6], [-1.52, 2.15, 38.92], [-2.17, 4.54, 37.17], [-3.8, 2.83, 35.43], [-1.54, 2.11, 33.82], [-2.19, 4.32, 31.58], [-3.82, 2.53, 30.03], [-3.52, 9.58, 61.95], [0.72, 1.6, 60.23], [4.0, 4.96, 58.19], [-3.47, 9.4, 56.52], [0.76, 1.43, 54.78], [4.01, 4.9, 53.03], [-3.47, 9.35, 51.35], [0.77, 1.39, 49.29], [4.03, 4.81, 47.57], [-3.49, 9.46, 44.38], [0.75, 1.5, 42.66], [4.01, 4.92, 40.6], [-3.47, 9.4, 38.92], [0.76, 1.43, 37.17], [4.01, 4.9, 35.43], [-3.43, 9.35, 33.83], [0.78, 1.16, 31.83], [4.15, 4.67, 29.95], [2.34, 3.37, 61.95], [1.7, 5.74, 60.23], [0.1, 3.92, 58.19], [2.39, 3.18, 56.52], [1.74, 5.57, 54.78], [0.11, 3.87, 53.03], [2.39, 3.13, 51.35], [1.75, 5.54, 49.29], [0.13, 3.77, 47.57], [2.37, 3.25, 44.38], [1.72, 5.64, 42.66], [0.11, 3.88, 40.6], [2.39, 3.18, 38.92], [1.74, 5.57, 37.17], [0.11, 3.87, 35.43], [2.44, 3.08, 33.82], [1.64, 5.49, 31.82], [0.23, 3.69, 29.93], [-0.59, 6.48, 61.95], [-6.11, 3.67, 60.23], [-2.83, 7.03, 58.19], [-0.54, 6.29, 56.52], [-6.07, 3.5, 54.78], [-2.82, 6.97, 53.03], [-0.54, 6.24, 51.35], [-6.07, 3.47, 49.29], [-2.8, 6.88, 47.57], [-0.56, 6.35, 44.38], [-6.09, 3.57, 42.66], [-2.82, 6.99, 40.6], [-0.54, 6.29, 38.92], [-6.07, 3.5, 37.17], [-2.82, 6.97, 35.43], [-0.5, 6.18, 33.77], [-1.34, 8.47, 31.56], [-3.05, 6.54, 29.63], [-4.5, 5.44, 61.95], [-5.14, 7.81, 60.23], [-6.74, 6.0, 58.19], [-4.45, 5.26, 56.52], [-5.1, 7.65, 54.78], [-6.73, 5.94, 53.03], [-4.44, 5.2, 51.35], [-5.09, 7.61, 49.29], [-6.71, 5.84, 47.57], [-4.47, 5.32, 44.38], [-5.11, 7.72, 42.66], [-6.73, 5.95, 40.6], [-4.45, 5.26, 38.92], [-5.1, 7.65, 37.17], [-6.73, 5.94, 35.43], [-4.4, 5.15, 33.8], [-5.04, 7.42, 31.6], [-6.79, 5.75, 30.1]], "relaxed_positions_A": [[-3.07, 9.31, 7.17], [-5.63, 5.04, 8.44], [-1.41, 7.6, 8.34], [-7.31, 4.05, 8.84], [-4.9, 6.63, 9.19], [-3.97, 8.24, 9.57], [-3.23, 5.75, 9.47], [-0.8, 6.47, 10.87], [-6.63, 3.9, 10.71], [-3.31, 7.28, 12.05], [-4.03, 9.89, 12.03], [-4.88, 6.33, 12.62], [-2.44, 8.93, 12.54], [-1.56, 5.37, 13.1], [-0.88, 7.96, 13.1], [-3.13, 8.79, 14.37], [-4.2, 6.19, 14.37], [-5.76, 4.43, 15.65], [-1.56, 7.02, 15.65], [-2.44, 8.64, 16.15], [-4.88, 6.05, 16.15], [-4.01, 7.67, 16.65], [-8.2, 5.08, 16.65], [-0.69, 5.9, 17.92], [-1.76, 8.5, 17.92], [-3.32, 6.73, 19.2], [-4.01, 9.32, 19.2], [-4.88, 5.76, 19.69], [-2.44, 8.35, 19.69], [-6.45, 4.79, 20.19], [-0.88, 7.38, 20.19], [-3.13, 8.21, 21.47], [-4.2, 5.62, 21.47], [-5.76, 3.85, 22.74], [-1.56, 6.44, 22.74], [-2.43, 8.06, 23.23], [-4.88, 5.47, 23.26], [-3.98, 7.09, 23.77], [-8.2, 4.49, 23.76], [-0.76, 5.37, 24.99], [-1.65, 7.97, 24.99], [-3.16, 6.07, 26.27], [-3.98, 8.58, 26.34], [-4.8, 5.16, 26.8], [-2.32, 7.72, 26.72], [-6.38, 4.12, 27.48], [-0.76, 6.76, 27.36], [-9.06, 4.78, 28.65], [1.81, 4.13, 7.17], [4.14, 5.04, 8.44], [-6.3, 7.6, 8.34], [2.45, 4.05, 8.84], [-0.01, 1.45, 9.19], [0.91, 3.06, 9.57], [-8.12, 5.75, 9.47], [-5.68, 6.47, 10.87], [3.14, 3.9, 10.71], [1.57, 2.1, 12.05], [0.86, 4.71, 12.03], [0.0, 1.15, 12.62], [2.44, 3.75, 12.54], [-6.45, 5.37, 13.1], [-5.76, 7.96, 13.1], [1.76, 3.6, 14.37], [0.69, 1.01, 14.37], [4.01, 4.43, 15.65], [-6.45, 7.02, 15.65], [2.44, 3.46, 16.15], [0.0, 0.87, 16.15], [0.88, 2.49, 16.65], [1.56, 5.08, 16.65], [-5.57, 5.9, 17.92], [-6.64, 8.5, 17.92], [-8.2, 6.73, 19.2], [0.88, 4.14, 19.2], [0.0, 0.58, 19.69], [2.44, 3.17, 19.69], [3.32, 4.79, 20.19], [-5.76, 7.38, 20.19], [1.76, 3.02, 21.47], [-9.08, 5.62, 21.47], [-5.76, 9.03, 22.74], [-6.45, 6.44, 22.74], [2.44, 2.88, 23.28], [0.0, 0.29, 23.24], [0.87, 1.9, 23.76], [1.57, 4.52, 23.73], [-5.56, 5.37, 25.04], [-6.67, 7.89, 25.09], [-8.08, 5.91, 26.21], [0.79, 3.49, 26.09], [-4.8, 10.28, 26.73], [2.33, 2.51, 26.87], [3.44, 4.17, 27.34], [-5.68, 6.71, 27.36], [0.87, 5.0, 28.53], [-3.07, 4.13, 7.17], [-0.75, 5.04, 8.44], [-1.41, 2.42, 8.34], [-2.43, 4.05, 8.84], [-0.01, 6.63, 9.19], [-3.97, 3.06, 9.57], [1.65, 5.75, 9.47], [-0.8, 1.29, 10.87], [-1.75, 3.9, 10.71], [-3.31, 2.1, 12.05], [-4.03, 4.71, 12.03], [0.0, 6.33, 12.62], [-2.44, 3.75, 12.54], [3.32, 5.37, 13.1], [-0.88, 2.78, 13.1], [-3.13, 3.6, 14.37], [0.69, 6.19, 14.37], [-0.88, 4.43, 15.65], [-1.56, 1.84, 15.65], [-2.44, 3.46, 16.15], [0.0, 6.05, 16.15], [-4.01, 2.49, 16.65], [-3.32, 5.08, 16.65], [-0.69, 0.72, 17.92], [-1.76, 3.31, 17.92], [1.56, 6.73, 19.2], [-4.01, 4.14, 19.2], [0.0, 5.76, 19.69], [-2.44, 3.17, 19.69], [-1.56, 4.79, 20.19], [-0.88, 2.2, 20.19], [-3.13, 3.02, 21.47], [0.69, 5.62, 21.47], [-0.88, 3.85, 22.74], [-1.56, 1.26, 22.74], [-2.44, 2.88, 23.28], [-0.0, 5.47, 23.24], [0.86, 7.1, 23.74], [-3.31, 4.51, 23.75], [4.19, 5.28, 25.0], [-1.76, 2.73, 25.09], [1.61, 6.02, 26.17], [-4.04, 3.56, 26.23], [0.06, 5.1, 26.69], [-2.45, 2.51, 26.89], [-1.42, 4.2, 27.44], [-0.68, 1.52, 27.4], [-4.12, 5.06, 28.63], [-1.6, 2.49, 61.99], [-2.24, 4.87, 60.27], [-3.84, 3.05, 58.23], [-1.55, 2.31, 56.56], [-2.2, 4.7, 54.81], [-3.83, 2.99, 53.07], [-1.54, 2.26, 51.39], [-2.19, 4.67, 49.33], [-3.81, 2.9, 47.6], [-1.57, 2.37, 44.42], [-2.21, 4.77, 42.7], [-3.83, 3.01, 40.64], [-1.55, 2.31, 38.96], [-2.2, 4.7, 37.21], [-3.83, 2.99, 35.47], [-1.58, 2.27, 33.87], [-2.38, 4.46, 31.65], [-3.97, 2.68, 30.02], [-3.55, 9.75, 61.99], [0.69, 1.76, 60.27], [3.97, 5.12, 58.23], [-3.5, 9.56, 56.56], [0.73, 1.59, 54.81], [3.98, 5.07, 53.07], [-3.5, 9.51, 51.39], [0.74, 1.56, 49.33], [4.0, 4.97, 47.6], [-3.52, 9.63, 44.42], [0.72, 1.66, 42.7], [3.98, 5.08, 40.64], [-3.5, 9.56, 38.96], [0.73, 1.59, 37.21], [3.98, 5.07, 35.47], [-3.5, 9.52, 33.84], [0.76, 1.24, 31.79], [4.08, 4.78, 29.9], [2.31, 3.53, 61.99], [1.67, 5.91, 60.27], [0.06, 4.09, 58.23], [2.35, 3.35, 56.56], [1.71, 5.74, 54.81], [0.08, 4.03, 53.07], [2.36, 3.3, 51.39], [1.71, 5.7, 49.33], [0.09, 3.94, 47.6], [2.34, 3.41, 44.42], [1.69, 5.81, 42.7], [0.07, 4.04, 40.64], [2.35, 3.35, 38.96], [1.71, 5.74, 37.21], [0.08, 4.03, 35.47], [2.41, 3.21, 33.86], [1.5, 5.62, 31.78], [0.08, 3.84, 29.93], [-0.62, 6.64, 61.99], [-6.15, 3.83, 60.27], [-2.87, 7.2, 58.23], [-0.57, 6.46, 56.56], [-6.11, 3.67, 54.81], [-2.85, 7.14, 53.07], [-0.57, 6.4, 51.39], [-6.1, 3.63, 49.33], [-2.84, 7.04, 47.6], [-0.59, 6.52, 44.42], [-6.12, 3.73, 42.7], [-2.86, 7.15, 40.64], [-0.57, 6.46, 38.96], [-6.11, 3.67, 37.21], [-2.85, 7.14, 35.47], [-0.54, 6.27, 33.74], [-1.47, 8.54, 31.51], [-3.08, 6.71, 29.66], [-4.53, 5.6, 61.99], [-5.17, 7.98, 60.27], [-6.77, 6.16, 58.23], [-4.48, 5.42, 56.56], [-5.13, 7.81, 54.81], [-6.76, 6.1, 53.07], [-4.47, 5.37, 51.39], [-5.12, 7.77, 49.33], [-6.74, 6.01, 47.6], [-4.5, 5.48, 44.42], [-5.14, 7.88, 42.7], [-6.76, 6.12, 40.64], [-4.48, 5.42, 38.96], [-5.13, 7.81, 37.21], [-6.76, 6.1, 35.47], [-4.46, 5.29, 33.8], [-5.15, 7.54, 31.59], [-6.83, 5.8, 30.03]], "largest_force_eV_per_A": 0.067}, "notes_on_the_results": {"warnings": ["The slab of TeO₃ carries a field, by which its levels are put 0.12 eV higher at the interface than in its middle. The values are less sure for that.", "Alone, the slab of TeO₃ has states deep in its gap, as a face that isn't fully reconstructed does. Its bare levels, the dipole and the work may therefore be far from a real surface's, and so may the line-up where the crystals hardly bond.", "Alone, the slab of Ge₂Sb₂Te₅ has states deep in its gap, as a face that isn't fully reconstructed does. Its bare levels, the dipole and the work may therefore be far from a real surface's, and so may the line-up where the crystals hardly bond.", "The joined cell has next to no gap in r²SCAN, so the offsets depend on how the states there are filled."]}, "run_times": ["structure search with the learned potential PET-MAD and D3 (234 atoms): 665 s on 16 vCPUs (AMD EPYC).", "r²SCAN+rVV10 potentials and edges of a bulk crystal in our DFT code, 2 runs (8 to 9 atoms): 7 to 9 s each on 16 vCPUs (AMD EPYC, Intel Xeon).", "HSE06 band edges of a bulk crystal in our DFT code, 2 runs (8 to 9 atoms): 11 to 17 s each on 16 vCPUs (AMD EPYC).", "r²SCAN+rVV10 relaxation of a slab in our DFT code, 3 runs (90 to 234 atoms): 54 to 1,418 s each on 16 vCPUs (AMD EPYC).", "r²SCAN+rVV10 single point of a slab in our DFT code, 3 runs (90 to 234 atoms): 72 to 647 s each on 16 vCPUs (AMD EPYC)."]}